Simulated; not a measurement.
{"film": "amorphous In–Zn oxide (In:Zn = 1:1)", "defect": "an oxygen vacancy", "series": "Oxygen vacancies in amorphous In–Zn oxide (In:Zn = 1:1), from site to site", "method": "Plane-wave PAW DFT in our DFT code, at the one k-point (¼, ¼, ¼) and at the film's own fixed lattice. r²SCAN found the structures, with the middle of a smooth cutoff at 330 eV in the searches and then at 540 eV. HSE06, DD-PBE0 and HISS are single points at those structures, at 510 eV. DD-PBE0 has 1/ε∞ = 0.248 of exact exchange, by the film's calculated ε∞, and HISS is a double range-separated hybrid. An even number of electrons was relaxed without spin, and then tested for a lower magnetic state in r²SCAN, but in the hybrids only at saddles with a narrow gap. \"HSE06, relaxed\" is no single point, but has each structure converged again in HSE06. At each charge DFT relaxed starting structures about the site, and for a full shell that stayed there a learned potential proposed more. The lowest form at the site was taken, which needn't be the lowest in the cell. Where hops were searched, it then settled, step by step, into any lower minimum that it reaches with its electrons kept, either over less than 0.2 eV or, if that minimum is no hop away, by a way no higher than its lowest hop. Values are for the settled form unless they say otherwise. A vacancy lies at that O site of the perfect film which is left over when all O are matched to those by the least movement, so it can move while trapped electrons stay on some of the same metals. An ionised one often settles at another site, and its main level then includes that move. Annealing, which wasn't done, would let an ionised one find lower sites and the glass close up further about it, and so raise its levels. A hop moves an O or H by over 1.5 Å to another site, or changes what an H is bonded to. It keeps any trapped electrons at every minimum and saddle on its way, and in r²SCAN has a barrier back of at least 0.15 eV. Its barrier is r²SCAN's highest saddle over the start, with no zero-point energy or correction for images. Where it has several, those within 0.1 eV of that one were tested too, and some lower ones, as where its prefactor is large. Its rate adds the waiting time over any of them that lengthens the wait by a quarter or more in some method. An untested one may still be the slowest. A rate is along that one way, and counts no time in any minimum but the start. A hop's end may fall further. A single hop may be undone, so these aren't the activation energies of diffusion. Climbing-image nudged elastic bands (NEBs) ran towards the likeliest neighbouring minima. A saddle was sought at each hump, and any that converged was relaxed down both sides, until saddles, or NEBs with no hump, joined the two ends, or a few rounds had run. The lowest hops found are given, with each sort of end in turn. Rates are from harmonic transition-state theory with quantum modes and no thermal expansion, times Skodje and Truhlar's tunnelling factor for a parabolic barrier. A prefactor is one saddle's rate divided by exp(−barrier/kT), so it includes the zero-point energy, which the barrier leaves out. Every method's rate has r²SCAN's prefactor, in which any other mode within 15 cm⁻¹ of zero counts as 15. The modes are the whole cell's, at the lower cutoff. Structures and charges are r²SCAN's. In, Ga and Zn count as bonded to O within 2.65, 2.35 and 2.5 Å, and to H within 2.45, 2.2 and 2.25. A bond to O is broken or made if it passes that by 0.15 Å on both sides. Coordinates are in Å from the O, the vacant site, the H or the middle of two H.", "film's_making": "The film is modelled by 7 cubic, periodic and stoichiometric cells of 162 atoms, with no surface and no hydrogen of their own. A learned potential cooled each from a melt, at 10 K/ps from 1,900 to 700 K, at no pressure. 5 more of this film's cells were dropped for beginning to crystallise. r²SCAN relaxed the cells to zero pressure, though a cube keeps a shear stress of about 1 GPa, and aged them: it put a vacancy (neutral, and +2) or a proton at each O, or a hydride beside each metal atom, relaxed, undid that and relaxed again, and kept any form that was over 0.04 eV lower with no O–O or metal–metal bond. A wider search can still find lower ones. A sputtered or ALD film isn't made so, and its structure may differ.", "known_errors": "At 34 sites r²SCAN's search was repeated with twice the effort and another seed. Of their 50 lowest barriers, 37 stayed within 0.05 eV. The rest moved by a median of 24%, and three several-fold, mostly as the defect began in another form. At the full cutoff and with opposite finite differences, 12 hops' r²SCAN prefactors moved by 0.08 of a decade (root mean square; 20%), but the harmonic approximation itself wasn't tested. Converged again in cells eight times as large, in r²SCAN at the lower cutoff, 61 barriers moved by 0.10 eV (root mean square; 12% of their mean), and most where the defect rearranges the film widely. Nine more had saddles whose filled level lay over r²SCAN's conduction edge or within 0.3 eV of it, and at least four of those ionised. Even with their electrons kept at the defect, the nine fell by 25% on average (17% in HSE06 at those structures), and two by over 75%. At the same structures, 31 r²SCAN barriers differed in VASP by 0.05 eV (root mean square; 6%). Against the RPA at the same structures, 36 barriers of defects with H were on average 12% lower in r²SCAN, and 7 to 8% in HSE06 and DD-PBE0, while HISS's scattered by 12%. For 24 of bare vacancies, the root mean square difference was 5% in HSE06 and DD-PBE0, 10% in r²SCAN and 14% in HISS. ", "lab_check": "We found no measured barrier or rate that is known to be this defect's, so these values are unchecked. Models of films' anneals and transistors' drift that were built on like calculations have missed their tests against measurements.", "cell": {"atoms": "In36 Zn36 O90", "side_Å": 12.68, "film's_density_g/cm³": 6.32}, "site": "cell 3, site 123 (InZn3), an O that was chosen at random, apart from its cell's others", "charges": [{"charge": "+2", "start": {"vacant_O_site_in_the_perfect_film": {"its_metals_(and_how_many_O_each_has)": "Zn at 1.97 Å (4 O), Zn at 1.98 Å (4 O), Zn at 2.02 Å (5 O), In at 2.21 Å (6 O)", "Bader_charge_e": -1.29, "electron's_potential_energy_over_the_mean_at_O_eV": 0.19}}, "search": "14 relaxations at neighbouring places, 29 NEBs and 30 saddles", "hops": [{"hop": "the vacancy moves", "saddles_on_the_way": 1, "at_the_highest": "a rearrangement on the way", "film's_change": {"furthest_move": "O by 2.80 Å", "move_over_0.5_Å": "2 O and 2 Zn", "bonds_broken": "3 In–O and 3 Zn–O", "bonds_made": "1 In–O and 3 Zn–O"}, "saddle": {"its_unstable_mode_moves_most": "O", "moving_O's_metals": "Zn at 1.94 Å (4 O), Zn at 2.06 Å (4 O), In at 2.20 Å (5 O), Zn at 2.44 Å (5 O)", "atoms_within_3.5_Å_of_the_moving_O_xyz": "O 0.00 0.00 0.00; Zn -0.99 0.18 1.66; Zn -0.15 1.96 -0.62; In 1.23 -0.75 -1.66; Zn -1.91 -1.30 -0.80; O 1.36 1.37 -1.81; O -1.50 -1.67 1.49; In 2.19 0.39 1.58; O -0.72 -1.13 -2.40; In 0.22 -2.71 0.75; O 0.51 0.79 2.76; O 1.46 -1.77 2.28; O 1.83 2.52 0.88; O 1.84 -2.63 -0.64; O -1.24 3.05 0.68", "imaginary_wavenumber_cm⁻¹": 131}, "end": {"metals_about_the_emptied_site": "In3Zn"}, "end_over_the_start_eV": {"r²SCAN": -0.73, "HSE06": -0.78, "DD-PBE0": -0.78, "HISS": -0.82}, "barrier_eV": {"r²SCAN": 0.23, "HSE06": 0.22, "DD-PBE0": 0.22, "HISS": 0.27, "HSE06, relaxed": 0.24}, "barrier's_range_across_methods": {"eV": 0.05, "percent_of_their_mean": 22}, "zero-point_change_eV": -0.03, "rates": {"100 °C": {"prefactor_THz": 13.0, "log10_of_the_rate_per_second": {"r²SCAN": 10.1, "HSE06": 10.2, "DD-PBE0": 10.1, "HISS": 9.5, "HSE06, relaxed": 10.0}, "range_in_decades": 0.7}, "250 °C": {"prefactor_THz": 12.0, "log10_of_the_rate_per_second": {"r²SCAN": 10.9, "HSE06": 11.0, "DD-PBE0": 11.0, "HISS": 10.5, "HSE06, relaxed": 10.8}, "range_in_decades": 0.5}, "400 °C": {"prefactor_THz": 12.0, "log10_of_the_rate_per_second": {"r²SCAN": 11.4, "HSE06": 11.4, "DD-PBE0": 11.4, "HISS": 11.0, "HSE06, relaxed": 11.3}, "range_in_decades": 0.4}}, "notes": ["At the end, relaxing in HSE06 led to another structure, with a move of 1.1 Å, so that has no value."]}, {"hop": "the vacancy moves", "saddles_on_the_way": 3, "at_the_highest": "a rearrangement on the way", "film's_change": {"furthest_move": "O by 2.92 Å", "move_over_0.5_Å": "5 O, 1 In and 1 Zn", "bonds_broken": "4 In–O and 3 Zn–O", "bonds_made": "3 In–O and 2 Zn–O"}, "saddle": {"its_unstable_mode_moves_most": "O", "moving_O's_metals": "Zn at 1.95 Å (4 O), Zn at 2.06 Å (5 O), In at 2.17 Å (6 O)", "atoms_within_3.5_Å_of_the_moving_O_xyz": "O 0.00 0.00 0.00; Zn -1.15 -0.90 1.29; Zn 0.21 0.12 -2.05; In 2.13 -0.39 0.19; Zn 0.69 2.21 1.06; Zn 0.05 -2.61 -0.83; O 1.61 0.20 2.21; O 1.38 -1.61 -1.92; O 2.31 1.76 0.07; O -0.36 -2.72 1.16; O -1.00 1.62 -2.34; O -3.09 -0.98 1.04; O 1.96 1.10 -2.62; Zn 1.62 2.65 -1.55; O 0.15 3.47 -0.42", "imaginary_wavenumber_cm⁻¹": 108}, "end": {"metals_about_the_emptied_site": "In4"}, "end_over_the_start_eV": {"r²SCAN": -1.11, "HSE06": -1.32, "DD-PBE0": -1.32, "HISS": -1.58, "HSE06, relaxed": -1.32}, "barrier_eV": {"r²SCAN": 0.38, "HSE06": 0.32, "DD-PBE0": 0.32, "HISS": 0.22, "HSE06, relaxed": 0.33}, "barrier's_range_across_methods": {"eV": 0.16, "percent_of_their_mean": 50}, "zero-point_change_eV": 0.03, "other_saddles_that_slow_it": [{"over_r²SCAN's_highest_eV": {"r²SCAN": -0.17, "HSE06": -0.26, "DD-PBE0": -0.26, "HISS": -0.41}, "imaginary_wavenumber_cm⁻¹": 52, "zero-point_change_eV": 0.09, "prefactor_THz": {"100 °C": 0.027, "250 °C": 0.041, "400 °C": 0.049}}], "rates": {"100 °C": {"prefactor_THz": 1.3, "log10_of_the_rate_per_second": {"r²SCAN": 6.9, "HSE06": 7.7, "DD-PBE0": 7.8, "HISS": 9.2, "HSE06, relaxed": 7.7}, "range_in_decades": 2.2}, "250 °C": {"prefactor_THz": 1.6, "log10_of_the_rate_per_second": {"r²SCAN": 8.3, "HSE06": 9.0, "DD-PBE0": 9.0, "HISS": 10.1, "HSE06, relaxed": 9.0}, "range_in_decades": 1.8}, "400 °C": {"prefactor_THz": 1.7, "log10_of_the_rate_per_second": {"r²SCAN": 8.9, "HSE06": 9.7, "DD-PBE0": 9.7, "HISS": 10.6, "HSE06, relaxed": 9.6}, "range_in_decades": 1.6}}, "notes": ["Its rates count the other saddle given too, while the barrier and the prefactor beside them are those of r²SCAN's highest alone. A height over it is from single points at both saddles, as the search left them, with spin tested only at a narrow gap. Relaxed HSE06 takes HSE06's."]}, {"hop": "the vacancy moves", "saddles_on_the_way": 1, "film's_change": {"furthest_move": "O by 2.43 Å", "move_over_0.5_Å": "1 O and 1 Zn", "bonds_broken": "1 In–O and 3 Zn–O", "bonds_made": "3 Zn–O"}, "saddle": {"its_unstable_mode_moves_most": "O", "moving_O's_metals": "Zn at 1.88 Å (4 O), Zn at 1.95 Å (5 O), In at 2.09 Å (5 O)", "atoms_within_3.5_Å_of_the_moving_O_xyz": "O 0.00 0.00 0.00; Zn 1.61 0.47 -0.85; Zn 0.63 -1.30 1.31; In -1.85 0.67 0.70; O -1.20 -0.59 2.34; O 0.80 1.42 -2.45; O -1.97 2.01 -0.98; O 2.21 -2.15 0.06; Zn -0.47 -2.94 -0.86; In -1.17 1.05 -2.87; O 0.01 -3.15 1.23; O 3.21 0.97 0.47; Zn 2.22 1.87 1.80; O 2.13 -0.82 2.54", "imaginary_wavenumber_cm⁻¹": 53}, "end": {"metals_about_the_emptied_site": "In2Zn2"}, "end_over_the_start_eV": {"r²SCAN": 0.3, "HSE06": 0.22, "DD-PBE0": 0.22, "HISS": 0.12, "HSE06, relaxed": 0.22}, "barrier_eV": {"r²SCAN": 0.48, "HSE06": 0.45, "DD-PBE0": 0.45, "HISS": 0.43, "HSE06, relaxed": 0.46}, "barrier's_range_across_methods": {"eV": 0.05, "percent_of_their_mean": 12}, "zero-point_change_eV": -0.02, "rates": {"100 °C": {"prefactor_THz": 41.0, "log10_of_the_rate_per_second": {"r²SCAN": 7.1, "HSE06": 7.6, "DD-PBE0": 7.5, "HISS": 7.8, "HSE06, relaxed": 7.4}, "range_in_decades": 0.7}, "250 °C": {"prefactor_THz": 40.0, "log10_of_the_rate_per_second": {"r²SCAN": 9.0, "HSE06": 9.3, "DD-PBE0": 9.3, "HISS": 9.5, "HSE06, relaxed": 9.2}, "range_in_decades": 0.5}, "400 °C": {"prefactor_THz": 40.0, "log10_of_the_rate_per_second": {"r²SCAN": 10.0, "HSE06": 10.3, "DD-PBE0": 10.2, "HISS": 10.4, "HSE06, relaxed": 10.2}, "range_in_decades": 0.4}}}]}, {"charge": "0", "start": {"vacant_O_site_in_the_perfect_film": {"its_metals_(and_how_many_O_each_has)": "Zn at 1.97 Å (4 O), Zn at 1.98 Å (4 O), Zn at 2.02 Å (5 O), In at 2.21 Å (6 O)", "Bader_charge_e": -1.29, "electron's_potential_energy_over_the_mean_at_O_eV": 0.19}, "trapped_electrons": {"of_the_highest_filled_level": "Zn with 2 O has 17% (and gains 0.60 e), Zn with 3 O has 11% (and gains 0.36 e), Zn with 4 O has 9% (and gains 0.20 e)", "closest_of_those_metals": "Zn–Zn at 2.59 Å, against 3.43 in the perfect film"}}, "search": "15 relaxations at neighbouring places, 12 NEBs and 13 saddles", "ionising": "It can give electrons to the conduction band. In r²SCAN the lowest such way found has its top 0.14 eV over the start. That is only an upper bound, and has no rate, since the band lies well over its true edge at this k-point.", "hops": "None with a converged saddle and its electrons trapped all the way was found within about 3.5 eV, which doesn't show that there is none."}], "note_on_the_runs": "A run of rough relaxations has up to four, with the time of all and the steps of the longest.", "run_times": ["rough r²SCAN relaxations of a search, in our DFT code, 8 runs (161 atoms): 148 to 513 s each on 8 vCPUs (AMD EPYC, Intel Xeon).", "rough r²SCAN bands, with their saddles and descents, in our DFT code, 41 runs (161 atoms): 118 to 2,061 s each on 8 vCPUs (AMD EPYC, Intel Xeon).", "r²SCAN saddle search and single point, in our DFT code, 4 runs (161 atoms): 260 to 843 s each on 8 vCPUs (AMD EPYC, Intel Xeon).", "single points in HSE06, DD-PBE0, HISS, with the search for lower states, in our DFT code, 5 runs (161 atoms): 34 to 39 s each on one H200.", "HSE06 saddle search and single point, in our DFT code, 2 runs (161 atoms): 23 to 26 s each on one H200.", "r²SCAN relaxation and single point, in our DFT code, 3 runs (161 atoms): 226 to 432 s each on 8 vCPUs (AMD EPYC, Intel Xeon).", "HSE06 relaxation and single point, in our DFT code, 3 runs (161 atoms): 19 to 23 s each on one H200.", "the whole cell's rough r²SCAN force constants, by finite differences, in our DFT code, 3 runs (161 atoms): 140 to 161 s each on one H200.", "single points in HSE06, DD-PBE0, HISS, with the search for lower states, in our DFT code (161 atoms): 45 s on one H100.", "HSE06 saddle search and single point, in our DFT code (161 atoms): 32 s on one H100.", "the whole cell's rough r²SCAN force constants, by finite differences, in our DFT code, 2 runs (161 atoms): 170 to 194 s each on one H100.", "single points in r²SCAN, HSE06, DD-PBE0, HISS, with the search for lower states, in our DFT code, 2 runs (161 atoms): 41 to 55 s each on one H100."]}